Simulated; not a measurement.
{"property": "local vibrational modes of a defect", "host": "diamond", "formula": "C", "defect": "an interstitial N", "symbol": "N_i", "charge": "-1", "space_group_of_the_host": "Fd-3m", "series": ["Local modes of an interstitial atom in diamond", "Local modes of N_i in diamond, by charge", "Local modes of N_i(-1) across hosts"], "method": "Every value is calculated by DFT, and not measured, in the plane-wave PAW program VASP 6.6.1, and is in the meta-GGA r²SCAN unless it's under another method's name. The cell has 96 sites, on the lattice of r²SCAN in our DFT code, with one mean-value k-point, a cutoff of 500 eV and the PAW files C_GW_new and N_GW_new. Its charge has a uniform background, and its forces no correction for that. Each run began with a rough one in PBEsol, from neutral atoms, whose mismatch in charge can set off a BRMIX warning there. The form and spin that it starts from were the lowest at this charge in HSE06, in a search of many sites, shapes and spins in our DFT code, in which this charge is stable for some Fermi levels. That leaves out states whose carrier spreads into the host's bands. Such a search misses a lower form in about 4% of cases. r²SCAN relaxed that start, and moved the light atom (N#1) by ±0.02 Å along three axes. The other force constants began as the perfect supercell's in r²SCAN, with guessed springs for new bonds. Those that a local mode needs were then calculated, by further moves along it, until at least 95% of it lay along calculated moves. That analysis is by our own code. To compare methods, the screened hybrid HSE06 and the GGAs PBEsol and RPBE were each set to relax the defect in that cell, and to move it there along the highest of those modes, up to three (only the highest of a degenerate set), allowing for a small change in their shape. All keep that one lattice. Each method's own would change its values. There is no dispersion term, spin–orbit coupling, temperature or zero-point expansion of the lattice.", "lab_check": "For modes of heavier atoms, r²SCAN passed a check against 45 measured lines in semiconductors, with none in an oxide. It found no mode for one. Its harmonic values of the rest were 2.0% off on average and 9% at worst, and its changes between defects in one host were 8% off, with the right sign in 269 of the 270 that were over 3%. HSE06 was about 2% off, and PBEsol and RPBE 3 to 4% too low. Over both H and heavier atoms, 45 isotope shifts were 4.6% off. Most of the measured lines were read in abstracts, reviews and tables, and no mode in a gap of the host's bands was among them.", "known_error": "In 95 defects in oxides, nitrides and other crystals with wide gaps, a cell of about twice this size changed local modes by 0.5% on average and 2.6% at most, but for one that relaxed otherwise. A 2×2×2 k-mesh changed those of about 120 defects by 0.2% on average and 3% at most. Harder PAW files at 950 eV changed 115 defects' modes by 0.5% on average and 7% at most. Moving every atom changed three defects' by at most 0.2%. A mode near a band's edge can count as local in one cell and not in another, and one can be missed if it's weakly localised, above all in a gap, or if it lies mostly on a displaced neighbour. Under 1,000 cm⁻¹ HSE06's values, which come from its forces, are now and then rough. ", "definitions": "A local mode here lies outside the perfect crystal's phonon bands (over 1% above their top, or in a gap and 2.5% clear of them), and has at least 30% of its kinetic energy on the light atoms and their neighbours. The defect's other atoms may have modes of their own, which are given apart, and only where they were calculated and lie over 2% above the bands. The point group is that of the atoms within about 3 Å of the defect, to 0.05 Å. Modes that it makes degenerate are given as one, at their mean, since the cell's shape and its k-points can split them, and can lower the point group too. Wavenumbers are harmonic unless they're called anharmonic, and are for each element's commonest isotope. Whether a mode shows in infrared absorption or Raman scattering isn't calculated. A light atom's force constants and own wavenumbers are with every other atom held, along its three principal axes, and aren't lines of a spectrum. Its quartiles are those of the wavenumbers among which its kinetic energy along that axis is shared once all atoms move. Inside the host's bands these are rough, since they rest mostly on the perfect crystal's force constants, and are no sharp lines. A small v is a vacancy.", "notes": ["It probably has at least one mode outside the host's bands that wasn't calculated, and so isn't listed."], "structure_in_r²SCAN": {"shape": "One N lies 0.66 Å from a 4-fold site of C, with 3 C at 1.27 to 1.37 Å. Of the host's other atoms, these have drawn apart: C–C from 1.54 to 2.18 Å and C–C from 1.54 to 2.17 Å.", "point_group": "C2v", "atoms_Å": {"N#1": "0.000 0.000 0.000", "C#2": "-0.004 1.273 0.011", "C#3": "0.907 -0.486 -0.907", "C#4": "-0.909 -0.477 0.914"}, "largest_force_left_eV/Å": 0.008}, "electrons_in_r²SCAN": {"net_spin_μB": 0, "least_gap_within_one_spin_at_the_k_point_eV": 1.62, "energies_of_other_net_spins_above_it_unrelaxed_eV": {"2 μB": 1.58}}, "top_of_the_host's_phonon_bands_in_r²SCAN": "1349 cm⁻¹, from the force constants of a perfect cell of 216 sites.", "local_modes": [{"r²SCAN_wavenumber_cm⁻¹": 1868, "degeneracy": 1, "lies": "38% above the host's phonon bands", "motion": "It mainly stretches C#2–N#1.", "shares_of_its_kinetic_energy": {"C#2": 0.57, "N#1": 0.41}, "moves_for_a_longest_of_1": {"N#1": "0.00 -0.78 0.00", "C#2": "0.01 1.00 0.01"}, "changes_of_bonds_with_those_moves": {"N#1–C#2": 1.78, "N#1–C#3": -0.29, "N#1–C#4": -0.28}, "direction_of_N#1's_move": "0° from a ⟨100⟩ direction", "isotopes_in_r²SCAN": [{"change": "¹⁵N in place of ¹⁴N at N#1", "wavenumber_cm⁻¹": 1843, "shift_cm⁻¹": -25.1}, {"change": "¹³C in place of ¹²C at C#2", "wavenumber_cm⁻¹": 1827, "shift_cm⁻¹": -41.3}], "by_method_cm⁻¹": {"r²SCAN": 1868, "HSE06": 1885, "PBEsol": 1839, "RPBE": 1842}, "methods'_range_as_%_of_their_mean": 2.5}, {"r²SCAN_wavenumber_cm⁻¹": 1490, "degeneracy": 1, "lies": "10% above the host's phonon bands", "shares_of_its_kinetic_energy": {"N#1": 0.54, "C#3": 0.21, "C#4": 0.21}, "moves_for_a_longest_of_1": {"N#1": "-0.70 0.00 0.71", "C#2": "0.03 0.01 0.04", "C#3": "0.45 -0.23 -0.45", "C#4": "0.41 0.22 -0.49"}, "changes_of_bonds_with_those_moves": {"N#1–C#3": 1.61, "N#1–C#4": -1.61}, "direction_of_N#1's_move": "0° from a ⟨110⟩ direction", "isotopes_in_r²SCAN": [{"change": "¹⁵N in place of ¹⁴N at N#1", "wavenumber_cm⁻¹": 1463, "shift_cm⁻¹": -26.8}], "by_method_cm⁻¹": {"r²SCAN": 1490, "HSE06": 1525, "PBEsol": 1485, "RPBE": 1484}, "methods'_range_as_%_of_their_mean": 2.7}], "light_atoms_in_r²SCAN": [{"atom": "N#1", "neighbours_Å": {"C#2": 1.273, "C#3": 1.372, "C#4": 1.375}, "principal_axes": [{"axis": "0.01 -1.00 0.00", "force_constant_eV/Å²": 100.7, "own_wavenumber_cm⁻¹": 1398, "quartiles_cm⁻¹": [710, 1360, 1870]}, {"axis": "-0.70 -0.01 0.71", "force_constant_eV/Å²": 74.0, "own_wavenumber_cm⁻¹": 1198, "quartiles_cm⁻¹": [680, 1490, 1490]}, {"axis": "0.71 0.01 0.70", "force_constant_eV/Å²": 12.1, "own_wavenumber_cm⁻¹": 484, "quartiles_cm⁻¹": [360, 360, 510]}]}], "bonds_by_method_Å": {"N#1–C#2": {"r²SCAN": 1.273, "HSE06": 1.275, "PBEsol": 1.28, "RPBE": 1.28}}, "host_crystal": {"primitive_cell_Å": ["0.0000 1.7799 -1.7799", "-1.7799 -1.7799 0.0000", "0.0000 1.7799 1.7799"], "supercell_matrices": {"96 sites": [[2, 4, 4], [0, 4, 1], [-2, 0, 3]]}}, "run_times": ["r²SCAN relaxation, force constants and local modes, in VASP, in the small cell (97 atoms): 981 s on 16 vCPUs (AMD EPYC).", "HSE06 relaxation and displacements, in VASP, in the small cell (97 atoms): 1,823 s on 16 vCPUs (AMD EPYC).", "PBEsol relaxation and displacements, in VASP, in the small cell (97 atoms): 187 s on 16 vCPUs (AMD EPYC).", "RPBE relaxation and displacements, in VASP, in the small cell (97 atoms): 289 s on 16 vCPUs (AMD EPYC).", "r²SCAN single point at another spin, in VASP, in the small cell (97 atoms): 125 s on 16 vCPUs (AMD EPYC)."]}